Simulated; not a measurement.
{"subject": "Diffusion of the Si interstitial along the (011) twin boundary of TiSi2 (C54)", "series": ["Interstitials diffusing along the (011) twin boundary of TiSi2 (C54), in which the moving element changes", "Diffusion of the Si interstitial along grain boundaries of TiSi2 (C54), in which the boundary changes"], "method": "Plane-wave PAW r²SCAN, at a cutoff of 360 eV, with no spin–orbit coupling, zero-point energy, tunnelling or entropy. The periodic cell has 192 sites and one defect, 11.2 Å from its images. Its size is fixed, as are the atoms at its second boundary, 12.0 Å away. The perfect crystal's cell has 96 sites, and meshes that are about as dense. A learned potential proposed the defect's forms and the hops between them, some of several atoms at once, within about 4.5 Å of the boundary. An optimiser of ours then relaxed on r²SCAN's forces the forms that might be lowest, and the forms and saddles of the lowest routes, aiming at 0.03 eV/Å, on 4 k-points and with a Gaussian smearing of 0.25 eV. Those runs had no spin. Hops in which atoms pass from site to site in a ring round the cell, or that take an antisite about half its width from the rest of the defect, were left out. Each relaxed hop was traced from end to end, in steps that move no atom by more than about 1 Å, so a short one may have no points but its ends and its top. No frequencies were calculated. Each energy is a single point on 22 k-points, with a search for lower electronic states, extrapolated from a smearing of 0.15 eV. There the program solves a few k-points and interpolates to the rest, and the search's trials take a coarser mesh. The other methods are such single points on r²SCAN's deciding structures, on 22 k-points, scaled to their own volume of TiSi2: PBEsol (330 eV, lengths × 0.996) and RPBE (330 eV, lengths × 1.0114). Lengths, charges and moments are r²SCAN's. A route is a chain of hops that carries the defect on without end, at least partly along the named direction, and its migration barrier is its highest point over that defect's lowest form. Forms with Si on the other element's site, beside an extra atom of that, were sought too, and a barrier counts from one if it's lowest. Hops to them weren't sought systematically, though any that turned up count, and that atom wasn't followed away. The clean boundary has the crystal's composition, and a strongly bound defect may mean that a real one doesn't. Each migration barrier counts from the lowest state in its own cell, so where the boundary binds the mover it can have a higher one than the crystal and still carry more.", "known_errors": "In random cases without a gap, a second search, twice as hard and on another potential, changed the easiest direction's value by 0.03 eV on average (2% of the mean value), and by over 0.1 eV in 4 of 32, and the other direction's by 0.02 eV on average (1% of the mean value), and by over 0.1 eV in 3 of 32. In tests, mostly of metals' grain boundaries, a new search in a cell of about twice the area changed the easiest direction's value by 0.15 eV on average (8% of the mean value), and by over 0.1 eV in 7 of 12, and the other direction's by 0.13 eV on average (6% of the mean value), and by over 0.1 eV in 3 of 11. One ordered boundary or interface at 0 K isn't a real one, which is more disordered and has many routes.", "lab_check": "Too few measurements could be compared to pass or fail our migration barriers in conducting compounds. The mean error of r²SCAN was 1.56 eV for 3 loosely measured activation energies of guests in films of TiN (205% of their size, with all of ours too high). Such measurements disagree widely, and a film may have open gaps between its grains.", "clean_boundary": {"method": "r²SCAN", "crystal": "C54", "disorientation_deg": 88.03, "energy_J_m2": 0.273, "excess_volume_A": 0.12, "work_of_separation_J_m2": 3.71, "roomiest_hole_radius_A": 2.19, "roomiest_hole_radius_in_the_bulk_A": 1.74, "repeat_in_coincidence_cells": 1, "found_by": "A search of 1,394 trials on interatomic potentials, ranked by the learned PET-MAD, varied the grains' slide, the boundary's number of atoms and its repeat, at the crystal's composition. r²SCAN relaxed the lowest candidates, and this is the lowest of those that ended soundly, or the simplest that ties with it."}, "in_the_perfect_crystal": [{"defect": "the Si interstitial", "searched": {"PET-MAD": {"starts": 142, "forms": 4, "paths": 186}, "r²SCAN": {"forms": 3, "paths": 1, "further_tops_looked_at": 4}}, "forms": [{"form": "A", "atoms_between_sites": ["Si", "Si"], "Si_atom_farthest_off_a_site": {"neighbours_A": {"Si": [2.24, 2.25, 2.26, 2.4], "Ti": [2.47, 2.6, 2.63, 2.73]}, "next_atom_beyond_those_A": 3.02, "Voronoi_volume_A3": 12.3, "from_the_nearest_Si_site_A": 1.22, "Bader_charge_e": -0.82}, "host_atoms_well_off_their_sites": 2, "over_the_lowest_form_eV": {"r²SCAN": 0.0}}, {"form": "B", "atoms_between_sites": ["Si", "Si", "Si"], "Si_atom_farthest_off_a_site": {"neighbours_A": {"Si": [2.25, 2.25, 2.27, 2.28], "Ti": [2.56, 2.56, 2.75, 2.77, 2.78]}, "next_atom_beyond_those_A": 3.68, "Voronoi_volume_A3": 12.1, "from_the_nearest_Si_site_A": 1.55, "Bader_charge_e": -0.78}, "host_atoms_well_off_their_sites": 3, "over_the_lowest_form_eV": {"r²SCAN": 0.06}}, {"form": "C", "atoms_between_sites": ["Si"], "Si_atom_farthest_off_a_site": {"neighbours_A": {"Si": [2.19, 2.19, 2.24, 2.26], "Ti": [2.56, 2.58, 2.64, 2.64]}, "next_atom_beyond_those_A": 3.05, "Voronoi_volume_A3": 11.4, "from_the_nearest_Si_site_A": 1.68}, "host_atoms_well_off_their_sites": 1, "over_the_lowest_form_eV": {"r²SCAN": 0.15}}], "main_hops": [{"hop": 1, "between_forms": ["A", "A"], "atoms_that_move_A": [["Si", 1.11], ["Si", 1.11]], "Si_at_the_top": {"neighbours_A": {"Si": [2.25, 2.27, 2.32, 2.55], "Ti": [2.45, 2.55, 2.63, 2.67]}, "next_atom_beyond_those_A": 3.11, "Voronoi_volume_A3": 12.7, "Bader_charge_e": -0.74}, "top_over_its_two_ends_eV": {"r²SCAN": [0.06, 0.06]}, "top_over_the_lowest_form_eV": {"r²SCAN": 0.06}}], "lowest_route_in_any_direction": {"hops_in_a_repeat": 2, "repeat_A": 4.78, "highest_hop": 1, "migration_barrier_eV": {"r²SCAN": 0.06, "PBEsol": 0.1, "RPBE": 0.08}}}], "at_the_boundary": [{"defect": "the Si interstitial", "searched": {"PET-MAD": {"starts": 199, "forms": 7, "paths": 87}, "r²SCAN": {"forms": 6, "paths": 13, "further_tops_looked_at": 3}}, "forms": [{"form": "A", "atoms_between_sites": ["Si"], "Si_atom_farthest_off_a_site": {"height_A": 0.36, "neighbours_A": {"Si": [2.32, 2.33, 2.37, 2.42, 2.47, 2.73], "Ti": [2.5, 2.51, 2.55, 2.92]}, "next_atom_beyond_those_A": 3.53, "Voronoi_volume_A3": 11.7, "from_the_nearest_Si_site_A": 1.89, "Bader_charge_e": -0.73}, "host_atoms_well_off_their_sites": 1, "over_the_lowest_form_eV": {"r²SCAN": 0.0}}, {"form": "B", "atoms_between_sites": ["Si"], "Si_atom_farthest_off_a_site": {"height_A": 0.32, "neighbours_A": {"Si": [2.33, 2.34, 2.35, 2.42, 2.45, 2.69], "Ti": [2.49, 2.5, 2.55, 2.97]}, "next_atom_beyond_those_A": 3.55, "Voronoi_volume_A3": 11.6, "from_the_nearest_Si_site_A": 1.93, "Bader_charge_e": -0.74}, "host_atoms_well_off_their_sites": 1, "over_the_lowest_form_eV": {"r²SCAN": 0.0}}, {"form": "C", "atoms_between_sites": ["Si", "Si"], "Si_atom_farthest_off_a_site": {"height_A": 3.81, "neighbours_A": {"Si": [2.23, 2.27, 2.27, 2.38], "Ti": [2.47, 2.59, 2.65, 2.79, 2.91]}, "next_atom_beyond_those_A": 3.46, "Voronoi_volume_A3": 12.3, "from_the_nearest_Si_site_A": 1.31}, "host_atoms_well_off_their_sites": 2, "over_the_lowest_form_eV": {"r²SCAN": 0.92}}, {"form": "D", "atoms_between_sites": ["Si"], "Si_atom_farthest_off_a_site": {"height_A": 3.7, "neighbours_A": {"Si": [2.21, 2.21, 2.27, 2.28], "Ti": [2.57, 2.58, 2.6, 2.63]}, "next_atom_beyond_those_A": 3.19, "Voronoi_volume_A3": 11.7, "from_the_nearest_Si_site_A": 1.71}, "host_atoms_well_off_their_sites": 1, "over_the_lowest_form_eV": {"r²SCAN": 1.02}}, {"form": "E", "antisites": ["Si on Ti"], "atoms_between_sites": ["Ti"], "Si_atom_farthest_off_a_site": {"height_A": 0.04, "neighbours_A": {"Si": [2.39, 2.42, 2.52, 2.55, 2.85, 2.87], "Ti": [2.45, 2.63]}, "next_atom_beyond_those_A": 3.31, "Voronoi_volume_A3": 14.9, "from_the_nearest_Si_site_A": 2.22, "Bader_charge_e": -0.28}, "host_atoms_well_off_their_sites": 2, "over_the_lowest_form_eV": {"r²SCAN": 1.95}}, {"form": "F", "atoms_between_sites": ["Si", "Si", "Ti"], "Si_atom_farthest_off_a_site": {"height_A": 0.36, "neighbours_A": {"Si": [2.41, 2.43, 2.55, 2.85, 2.85, 2.9, 3.04, 3.11], "Ti": [2.47, 2.84, 2.85]}, "next_atom_beyond_those_A": 3.54, "Voronoi_volume_A3": 15.0, "from_the_nearest_Si_site_A": 2.12, "Bader_charge_e": -0.36}, "host_atoms_well_off_their_sites": 3, "over_the_lowest_form_eV": {"r²SCAN": 2.7}}], "main_hops": [{"hop": 1, "between_forms": ["B", "B"], "atoms_that_move_A": [["Si", 1.83], ["Si", 1.48]], "Si_at_the_top": {"height_A": 0.79, "neighbours_A": {"Si": [2.26, 2.31, 2.37, 2.54], "Ti": [2.52, 2.54, 2.57]}, "next_atom_beyond_those_A": 3.12, "Voronoi_volume_A3": 13.4, "Bader_charge_e": -0.73}, "top_over_its_two_ends_eV": {"r²SCAN": [0.43, 0.43]}, "top_over_the_lowest_form_eV": {"r²SCAN": 0.43}}, {"hop": 2, "between_forms": ["A", "A"], "atoms_that_move_A": [["Si", 1.78], ["Si", 1.36]], "Si_at_the_top": {"height_A": 0.79, "neighbours_A": {"Si": [2.26, 2.31, 2.37, 2.54], "Ti": [2.52, 2.54, 2.57]}, "next_atom_beyond_those_A": 3.12, "Voronoi_volume_A3": 13.4, "Bader_charge_e": -0.73}, "top_over_its_two_ends_eV": {"r²SCAN": [0.43, 0.43]}, "top_over_the_lowest_form_eV": {"r²SCAN": 0.43}}, {"hop": 3, "between_forms": ["B", "A"], "atoms_that_move_A": [["Si", 1.82], ["Si", 1.46]], "Si_at_the_top": {"height_A": 0.79, "neighbours_A": {"Si": [2.27, 2.31, 2.37, 2.54], "Ti": [2.52, 2.54, 2.57]}, "next_atom_beyond_those_A": 3.12, "Voronoi_volume_A3": 13.4, "Bader_charge_e": -0.72}, "top_over_its_two_ends_eV": {"r²SCAN": [0.43, 0.44]}, "top_over_the_lowest_form_eV": {"r²SCAN": 0.44}}, {"hop": 4, "between_forms": ["B", "A"], "atoms_that_move_A": [["Si", 2.45], ["Si", 2.01], ["Si", 1.94]], "Si_at_the_top": {"height_A": 2.01, "neighbours_A": {"Si": [2.3, 2.35, 2.38, 2.43], "Ti": [2.51, 2.59, 2.61, 2.67]}, "next_atom_beyond_those_A": 3.22, "Voronoi_volume_A3": 13.2, "Bader_charge_e": -0.68}, "top_over_its_two_ends_eV": {"r²SCAN": [0.61, 0.61]}, "top_over_the_lowest_form_eV": {"r²SCAN": 0.61}}], "lowest_route_along_[100]": {"hops_in_a_repeat": 3, "repeat_A": {"[100]": 4.78, "[01-1]": 0.0}, "highest_hop": 4, "migration_barrier_eV": {"r²SCAN": 0.61, "PBEsol": 0.72, "RPBE": 0.64}}, "lowest_route_along_[01-1]": {"hops_in_a_repeat": 2, "repeat_A": {"[100]": 0.0, "[01-1]": 5.92}, "highest_hop": 1, "migration_barrier_eV": {"r²SCAN": 0.43, "PBEsol": 0.42, "RPBE": 0.36}}}], "result": {"in the perfect crystal": {"migration_barrier_eV": {"r²SCAN": 0.06, "PBEsol": 0.1, "RPBE": 0.08}}, "along [100]": {"migration_barrier_eV": {"r²SCAN": 0.61, "PBEsol": 0.72, "RPBE": 0.64}}, "along [01-1]": {"migration_barrier_eV": {"r²SCAN": 0.43, "PBEsol": 0.42, "RPBE": 0.36}}, "segregation_energy_eV_negative_if_bound": {"r²SCAN": -1.12, "PBEsol": -1.41, "RPBE": -1.17}, "easiest_top_over_the_lowest_state_in_the_perfect_crystal_eV": {"r²SCAN": -0.69, "PBEsol": -0.98, "RPBE": -0.81}, "easiest_direction_less_the_perfect_crystal_eV": {"r²SCAN": 0.37, "PBEsol": 0.33, "RPBE": 0.28}, "agreement": "The methods agree on the sign. In r²SCAN, PBEsol and RPBE the migration barrier is higher along the boundary. They span 0.09 eV, or 24% of the largest.", "with_the_segregation_energy_counted": {"about": "That difference plus the segregation energy is the change in the activation energy of the flux that this defect carries, while it's dilute and in equilibrium with the perfect crystal. A strongly bound one soon fills its sites, and then gains less. Another defect may carry more.", "easiest_direction_less_the_perfect_crystal_eV": {"r²SCAN": -0.75, "PBEsol": -1.08, "RPBE": -0.9}, "agreement": "The methods agree on the sign. In r²SCAN, PBEsol and RPBE that flux has a lower activation energy along the boundary. They span 0.33 eV, or 31% of the largest."}, "log10_rates": {"about": "The common logarithm of (kT/h) exp(−E/kT), per second, with that migration barrier as E. The prefactor is assumed, and entropies and correlation are left out, so it may be off by a few powers of ten. It's for a defect that is already there.", "at_100_C": {"easiest direction": {"r²SCAN": 7.1, "PBEsol": 7.2, "RPBE": 8.0, "spread": 0.9}, "perfect crystal": {"r²SCAN": 12.1, "PBEsol": 11.5, "RPBE": 11.8, "spread": 0.6}}, "at_400_C": {"easiest direction": {"r²SCAN": 9.9, "PBEsol": 10.0, "RPBE": 10.5, "spread": 0.6}, "perfect crystal": {"r²SCAN": 12.7, "PBEsol": 12.4, "RPBE": 12.5, "spread": 0.3}}}}, "structures": {"of": "the Si interstitial, at the boundary, relaxed in r²SCAN", "cell_A": [[9.5577, 5.9227, 0.0], [-9.5577, 5.9227, 0.0], [0.0, 0.0, 23.9105]], "boundary_at_z_A": 11.96, "symbols": "Ti Ti Ti Ti Ti Ti Ti Ti Si Si Si Si Si Si Si Si Si Si Si Si Si Si Si Si Si Si Si Si Si Si Si Si Si Si Si Si Si Si Si Si Ti Ti Ti Ti Ti Ti Ti Ti Ti Ti Ti Ti Ti Ti Ti Ti Ti Ti Ti Ti Ti Ti Ti Ti Ti Ti Ti Ti Ti Ti Ti Ti Ti Ti Ti Ti Ti Ti Ti Ti Ti Ti Ti Ti Ti Ti Ti Ti Ti Ti Ti Ti Ti Ti Ti Ti Si Si Si Si Si Si Si Si Si Si Si Si Si Si Si Si Si Si Si Si Si Si Si Si Si Si Si Si Si Si Si Si Si Si Si Si Si Si Si Si Si Si Si Si Si Si Si Si Si Si Si Si Si Si Si Si Si Si Si Si Si Si Si Si Si Si Si Si Si Si Si Si Si Si Si Si Si Si Si Si Si Si Si Si Si Si Si Si Si Si Si Si Si Si Si Si Si", "lowest_form_A": [[-4.14, 10.6, 0.0], [-0.64, 7.63, 0.0], [0.64, 4.67, 0.0], [4.14, 1.71, 0.0], [0.64, 10.6, 0.0], [4.14, 7.63, 0.0], [5.42, 10.6, 0.0], [8.92, 7.63, 0.0], [-1.78, 11.53, 1.15], [-3.0, 8.57, 1.15], [-0.6, 9.53, 1.99], [-4.18, 6.57, 1.99], [-0.6, 9.53, 21.92], [-4.18, 6.57, 21.92], [-3.0, 8.57, 22.76], [-1.78, 11.53, 22.76], [3.0, 5.61, 1.15], [1.78, 2.65, 1.15], [4.18, 3.61, 1.99], [0.6, 0.65, 1.99], [4.18, 3.61, 21.92], [0.6, 0.65, 21.92], [1.78, 2.65, 22.76], [3.0, 5.61, 22.76], [3.0, 11.53, 1.15], [1.78, 8.57, 1.15], [4.18, 9.53, 1.99], [0.6, 6.57, 1.99], [4.18, 9.53, 21.92], [0.6, 6.57, 21.92], [1.78, 8.57, 22.76], [3.0, 11.53, 22.76], [7.78, 11.53, 1.15], [6.56, 8.57, 1.15], [8.95, 9.53, 1.99], [5.38, 6.57, 1.99], [8.95, 9.53, 21.92], [5.38, 6.57, 21.92], [6.56, 8.57, 22.76], [7.78, 11.53, 22.76], [-1.78, 7.5, 3.02], [-3.0, 10.46, 3.03], [-0.59, 7.4, 5.98], [-4.19, 10.36, 5.97], [-3.0, 10.26, 8.91], [-1.79, 7.31, 8.92], [-0.64, 7.18, 11.97], [-4.16, 10.14, 11.97], [-3.01, 10.26, 14.99], [-1.78, 7.3, 14.99], [-4.18, 10.36, 17.94], [-0.6, 7.4, 17.94], [-1.78, 7.5, 20.88], [-3.0, 10.46, 20.89], [3.0, 1.58, 3.02], [1.78, 4.54, 3.03], [4.18, 1.47, 5.97], [0.6, 4.44, 5.97], [1.82, 4.35, 9.02], [3.0, 1.33, 8.88], [4.17, 1.16, 11.99], [0.64, 4.2, 11.95], [1.79, 4.34, 14.97], [3.0, 1.34, 15.02], [0.6, 4.44, 17.93], [4.18, 1.47, 17.94], [3.0, 1.57, 20.88], [1.78, 4.53, 20.89], [3.0, 7.5, 3.03], [1.78, 10.46, 3.02], [4.18, 7.4, 5.96], [0.6, 10.36, 5.96], [1.78, 10.28, 8.91], [3.0, 7.3, 8.93], [4.16, 7.2, 11.97], [0.61, 10.15, 11.97], [1.78, 10.27, 15.0], [2.99, 7.31, 14.98], [0.6, 10.36, 17.94], [4.18, 7.39, 17.94], [3.0, 7.5, 20.88], [1.78, 10.46, 20.89], [7.78, 7.5, 3.02], [6.56, 10.46, 3.02], [8.96, 7.41, 5.97], [5.37, 10.36, 5.97], [6.56, 10.26, 8.92], [7.78, 7.31, 8.91], [8.93, 7.15, 11.97], [5.4, 10.11, 11.96], [6.56, 10.25, 15.0], [7.78, 7.31, 14.99], [5.38, 10.36, 17.94], [8.96, 7.4, 17.94], [7.78, 7.5, 20.88], [6.56, 10.46, 20.89], [-4.19, 8.43, 3.98], [-0.59, 11.39, 3.97], [-1.79, 9.44, 5.01], [-2.99, 6.48, 5.01], [-1.8, 11.29, 6.9], [-3.0, 8.31, 6.92], [-4.18, 6.37, 7.97], [-0.62, 9.34, 7.92], [-4.2, 8.21, 9.98], [-0.62, 11.19, 9.95], [-1.82, 9.2, 10.82], [-3.0, 6.22, 10.8], [-2.99, 6.2, 13.12], [-1.79, 9.21, 13.12], [-4.15, 8.2, 13.97], [-0.61, 11.2, 13.97], [-0.61, 9.33, 15.97], [-4.18, 6.36, 15.95], [-2.99, 8.32, 16.99], [-1.8, 11.28, 16.99], [-2.99, 6.48, 18.9], [-1.79, 9.44, 18.9], [-0.59, 11.39, 19.94], [-4.19, 8.43, 19.94], [0.59, 2.51, 3.98], [4.19, 5.46, 3.97], [2.99, 3.52, 5.02], [1.78, 0.56, 5.01], [2.99, 5.35, 6.94], [1.78, 2.4, 6.92], [0.58, 0.44, 7.95], [4.18, 3.37, 7.97], [0.49, 2.27, 9.88], [4.34, 5.24, 9.7], [3.04, 4.98, 11.6], [1.79, 0.27, 10.8], [1.79, 0.29, 13.13], [3.07, 3.14, 13.17], [0.6, 2.29, 13.97], [4.21, 5.27, 14.05], [4.19, 3.39, 15.95], [0.58, 0.44, 15.95], [1.78, 2.4, 16.99], [2.99, 5.35, 16.98], [1.78, 0.56, 18.9], [2.99, 3.52, 18.89], [4.19, 5.46, 19.94], [0.59, 2.51, 19.93], [0.59, 8.42, 3.97], [4.19, 11.39, 3.97], [2.99, 9.44, 5.01], [1.79, 6.48, 5.03], [2.99, 11.27, 6.9], [1.79, 8.32, 6.93], [0.59, 6.36, 7.99], [4.19, 9.33, 7.96], [0.48, 8.4, 9.93], [4.19, 11.16, 9.95], [2.97, 9.19, 10.8], [1.45, 6.43, 10.7], [1.65, 6.33, 13.12], [2.98, 9.2, 13.11], [0.55, 8.3, 13.99], [4.18, 11.16, 13.98], [4.18, 9.33, 15.95], [0.59, 6.37, 15.94], [1.79, 8.32, 16.98], [2.99, 11.27, 17.0], [1.79, 6.48, 18.89], [2.99, 9.44, 18.9], [4.19, 11.39, 19.94], [0.59, 8.43, 19.94], [5.37, 8.43, 3.98], [8.97, 11.4, 3.98], [7.78, 9.45, 5.0], [6.56, 6.48, 5.01], [7.76, 11.29, 6.92], [6.59, 8.35, 6.91], [5.44, 6.42, 7.91], [8.96, 9.36, 7.95], [5.38, 8.22, 9.95], [8.89, 11.15, 9.94], [7.74, 9.17, 10.82], [6.57, 6.25, 10.81], [6.56, 6.24, 13.11], [7.78, 9.18, 13.12], [5.38, 8.23, 13.97], [8.94, 11.17, 13.97], [8.98, 9.33, 15.94], [5.38, 6.38, 15.96], [6.57, 8.33, 16.99], [7.77, 11.28, 16.99], [6.56, 6.48, 18.9], [7.77, 9.44, 18.9], [8.97, 11.39, 19.93], [5.37, 8.43, 19.94], [2.62, 2.76, 10.89]], "top_of_the_easiest_route_A": [[-4.14, 10.6, 0.0], [-0.64, 7.63, 0.0], [0.64, 4.67, 0.0], [4.14, 1.71, 0.0], [0.64, 10.6, 0.0], [4.14, 7.63, 0.0], [5.42, 10.6, 0.0], [8.92, 7.63, 0.0], [-1.78, 11.53, 1.15], [-3.0, 8.57, 1.15], [-0.6, 9.53, 1.99], [-4.18, 6.57, 1.99], [-0.6, 9.53, 21.92], [-4.18, 6.57, 21.92], [-3.0, 8.57, 22.76], [-1.78, 11.53, 22.76], [3.0, 5.61, 1.15], [1.78, 2.65, 1.15], [4.18, 3.61, 1.99], [0.6, 0.65, 1.99], [4.18, 3.61, 21.92], [0.6, 0.65, 21.92], [1.78, 2.65, 22.76], [3.0, 5.61, 22.76], [3.0, 11.53, 1.15], [1.78, 8.57, 1.15], [4.18, 9.53, 1.99], [0.6, 6.57, 1.99], [4.18, 9.53, 21.92], [0.6, 6.57, 21.92], [1.78, 8.57, 22.76], [3.0, 11.53, 22.76], [7.78, 11.53, 1.15], [6.56, 8.57, 1.15], [8.95, 9.53, 1.99], [5.38, 6.57, 1.99], [8.95, 9.53, 21.92], [5.38, 6.57, 21.92], [6.56, 8.57, 22.76], [7.78, 11.53, 22.76], [-1.78, 7.5, 3.02], [-3.0, 10.46, 3.02], [-0.6, 7.4, 5.97], [-4.19, 10.36, 5.97], [-2.98, 10.27, 8.91], [-1.8, 7.31, 8.93], [-0.63, 7.15, 11.96], [-4.16, 10.16, 11.99], [-3.0, 10.26, 15.0], [-1.78, 7.3, 15.0], [-4.18, 10.36, 17.94], [-0.6, 7.39, 17.95], [-1.78, 7.5, 20.89], [-3.0, 10.45, 20.89], [3.0, 1.58, 3.02], [1.78, 4.53, 3.02], [4.17, 1.48, 5.97], [0.6, 4.44, 5.97], [1.79, 4.34, 8.95], [2.95, 1.37, 8.98], [4.14, 1.21, 11.98], [0.59, 4.25, 11.98], [1.78, 4.34, 15.01], [2.99, 1.34, 15.01], [0.6, 4.44, 17.94], [4.18, 1.47, 17.94], [3.0, 1.57, 20.89], [1.78, 4.53, 20.89], [3.0, 7.5, 3.02], [1.78, 10.46, 3.02], [4.18, 7.4, 5.95], [0.6, 10.36, 5.97], [1.78, 10.22, 8.88], [2.99, 7.32, 8.91], [4.14, 7.14, 11.95], [0.61, 10.07, 11.99], [1.78, 10.24, 15.02], [3.0, 7.31, 15.0], [0.6, 10.36, 17.94], [4.18, 7.39, 17.95], [3.0, 7.5, 20.89], [1.78, 10.45, 20.89], [7.78, 7.5, 3.02], [6.56, 10.46, 3.02], [8.96, 7.4, 5.96], [5.37, 10.38, 5.97], [6.55, 10.27, 8.91], [7.76, 7.3, 8.9], [8.99, 7.2, 11.95], [5.4, 10.11, 11.96], [6.56, 10.25, 15.0], [7.79, 7.31, 14.99], [5.38, 10.36, 17.94], [8.96, 7.39, 17.95], [7.78, 7.5, 20.89], [6.56, 10.45, 20.89], [-4.2, 8.44, 3.98], [-0.59, 11.39, 3.97], [-1.79, 9.44, 5.01], [-3.0, 6.49, 5.0], [-1.79, 11.28, 6.9], [-3.0, 8.33, 6.92], [-4.2, 6.4, 7.96], [-0.61, 9.33, 7.95], [-4.22, 8.24, 9.99], [-0.58, 11.17, 9.98], [-1.8, 9.19, 10.82], [-3.0, 6.23, 10.81], [-2.99, 6.2, 13.12], [-1.78, 9.18, 13.12], [-4.13, 8.19, 13.99], [-0.62, 11.18, 13.96], [-0.6, 9.32, 15.96], [-4.19, 6.36, 15.96], [-2.99, 8.31, 17.0], [-1.79, 11.28, 17.0], [-2.99, 6.47, 18.9], [-1.79, 9.44, 18.9], [-0.59, 11.38, 19.94], [-4.19, 8.43, 19.94], [0.59, 2.5, 3.97], [4.19, 5.46, 3.97], [2.99, 3.52, 5.02], [1.79, 0.56, 5.01], [2.98, 5.36, 6.94], [1.79, 2.39, 6.92], [0.59, 0.41, 7.96], [4.17, 3.39, 8.0], [0.42, 2.27, 9.65], [4.37, 5.37, 9.77], [3.02, 4.2, 11.16], [2.1, -0.14, 10.87], [1.74, 0.24, 13.14], [3.18, 3.26, 13.27], [0.59, 2.31, 14.03], [4.22, 5.33, 14.02], [4.19, 3.38, 15.96], [0.59, 0.43, 15.95], [1.78, 2.39, 17.0], [2.99, 5.35, 16.99], [1.79, 0.55, 18.9], [2.99, 3.51, 18.9], [4.19, 5.46, 19.94], [0.59, 2.5, 19.94], [0.59, 8.42, 3.97], [4.19, 11.39, 3.97], [2.99, 9.44, 5.01], [1.79, 6.48, 5.01], [2.99, 11.28, 6.92], [1.78, 8.31, 6.91], [0.58, 6.36, 7.98], [4.19, 9.32, 7.94], [0.54, 8.26, 9.93], [4.26, 11.16, 9.9], [3.0, 9.16, 10.8], [1.71, 6.34, 10.81], [1.76, 6.26, 13.14], [2.99, 9.17, 13.12], [0.58, 8.22, 13.98], [4.18, 11.16, 13.97], [4.19, 9.32, 15.95], [0.59, 6.37, 15.95], [1.78, 8.31, 17.0], [2.99, 11.27, 17.0], [1.79, 6.48, 18.9], [2.99, 9.43, 18.9], [4.19, 11.39, 19.94], [0.59, 8.43, 19.94], [5.37, 8.43, 3.97], [8.97, 11.4, 3.97], [7.78, 9.45, 5.0], [6.56, 6.47, 5.01], [7.73, 11.33, 6.91], [6.58, 8.35, 6.89], [5.44, 6.4, 7.87], [8.88, 9.4, 7.9], [5.39, 8.22, 9.95], [8.93, 11.18, 9.94], [7.75, 9.2, 10.81], [6.6, 6.25, 10.82], [6.58, 6.24, 13.12], [7.77, 9.18, 13.11], [5.38, 8.22, 13.95], [8.94, 11.18, 13.99], [8.96, 9.33, 15.96], [5.39, 6.37, 15.97], [6.57, 8.32, 17.0], [7.76, 11.28, 17.0], [6.57, 6.48, 18.9], [7.77, 9.44, 18.9], [8.97, 11.39, 19.94], [5.37, 8.43, 19.94], [1.87, 2.14, 11.4]]}, "run_times": ["search for forms and paths on the learned potential PET-MAD (193 atoms): 2,218 s on 16 vCPUs (AMD EPYC).", "r²SCAN relaxations of forms, paths and saddles in the DFT code, 30 runs (97 to 193 atoms): 88 to 3,278 s each on 8 vCPUs (AMD EPYC, AMD EPYC 9755, Intel Xeon).", "search for forms and paths on the learned potential PET-MAD, 10 runs (97 to 193 atoms): 3 to 1,745 s each on 8 vCPUs (AMD EPYC, Intel Xeon).", "r²SCAN single point, with a search for lower electronic states, in the DFT code, 10 runs (193 atoms): 461 to 3,117 s each on 16 vCPUs (AMD EPYC, AMD EPYC 9755, AMD EPYC 9R45, Intel Xeon).", "PBEsol stresses of the perfect crystal, for its lattice, in the DFT code (6 atoms): 76 s on 16 vCPUs (AMD EPYC).", "PBEsol single point, with a search for lower electronic states, in the DFT code, 4 runs (193 atoms): 20 to 24 s each on one H100.", "RPBE stresses of the perfect crystal, for its lattice, in the DFT code (6 atoms): 59 s on 16 vCPUs (AMD EPYC).", "RPBE single point, with a search for lower electronic states, in the DFT code, 4 runs (193 atoms): 20 to 25 s each on one H100.", "r²SCAN single point, with a search for lower electronic states, in the DFT code (192 atoms): 27 s on one H200.", "PBEsol single point, with a search for lower electronic states, in the DFT code (192 atoms): 19 s on one H200.", "RPBE single point, with a search for lower electronic states, in the DFT code (192 atoms): 24 s on one H200.", "r²SCAN single point, with a search for lower electronic states, in the DFT code, 5 runs (96 to 97 atoms): 278 to 361 s each on 8 vCPUs (AMD EPYC, Intel Xeon).", "PBEsol single point, with a search for lower electronic states, in the DFT code, 3 runs (96 to 97 atoms): 115 to 163 s each on 8 vCPUs (AMD EPYC).", "RPBE single point, with a search for lower electronic states, in the DFT code, 3 runs (96 to 97 atoms): 99 to 138 s each on 8 vCPUs (AMD EPYC)."]}